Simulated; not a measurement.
{"material": "Pbam Ti₉Se₂(010) on P6₃/mmc LiNbO₂(0001)", "family": "metals on semiconductors and insulators", "design": {"substrate": "LiNbO2", "film": "Ti9Se2", "fit": 1}, "method": "One abrupt interface between two stoichiometric slabs in vacuum, at 0 K, with the film strained to the substrate. Indices are on the axes of each space group's standard setting. Each crystal was relaxed beforehand in r²SCAN+rVV10 in VASP. The learned potential PET-MAD ranked its faces and endings, and with D3 chose the arrangement, and but for magnetic metals and some other magnets set the film's thinning and inner displacements and each slab's far face, which DFT holds as they are. r²SCAN+rVV10 in our DFT code (PAW, 480 eV, dipole correction) relaxed up to 6 Å on each side of the interface, and the same atoms of each slab alone, for up to three pairs of endings. The values are those of the pair with the highest work of separation less the cost of its two cuts, which is the potential's less what the bare slabs gain in DFT. Band edges are those of the unstrained bulk crystals in HSE06, plus any spin–orbit shift from r²SCAN in VASP, lined up by the atoms' potentials in each slab's middle, and followed to the interface along any field there.", "check_against_measurements": {"summary": "The barriers were compared with published measurements on 249 pairs, whatever face was measured and with a pair's two barriers related by its measured gap, and were 0.45 eV off for electrons and 0.53 for holes (root mean square), with the largest misses on wide gaps. Their differences between two substrates under one metal beat predicting none, though for electrons only narrowly without the gaps of over 5 eV, but those between two metals on one substrate didn't: they were 0.44 eV off against 0.38, though 70% of those measured at 0.2 eV or more had the right sign. The works were compared with those of 62 pairs, mostly from liquid drops on ceramics or glass and then raised by 28% (the median by which the solid metals' calculated surface energies exceed their liquids' measured surface tensions), and were 0.76 J/m² too high on average, most of all on nitrides, SiC and diamond, and their differences were worse than predicting none (1.04 against 0.54 J/m²). The dipole is unchecked. Where two metals' barriers were calculated to differ by 0.65 eV or more, the measured difference was typically a third of that, so a ranking of metals is the calculation's, and may not hold in real contacts. The 25 electron barriers that were calculated at 0.6 eV or less, with 1.5 eV or more for holes, were 0.5 eV too low on average. About a fifth of the library was added after this comparison: most of its magnets, ordered alloys and semimetals, every crystal of over 24 atoms, and those with Pr, Nd or a noble gas. Eleven electron barriers with those metals, seven of them Cr's, were then 0.77 eV off, or 0.43 without Cr on BN, which was 2.2 eV too low. Three more were stopped unfinished.", "properties": {"electron barrier": {"bar": "missed, with an error in a change of substrate of 0.63 eV, against a bar of 0.40 and 1.31 for predicting no change", "least_change_taken_as_resolved": "0.65 eV"}, "hole barrier": {"bar": "missed, with an error in a change of substrate of 0.80 eV, against a bar of 0.40 and 1.71 for predicting no change", "least_change_taken_as_resolved": "0.8 eV"}}, "failed": {"a barrier's change between two metals on one substrate": "an error of 0.44 eV, against a bar of 0.40 and 0.38 for predicting no change", "work of separation": "an error in a change of 1.04 J/m², against a bar of 0.45 and 0.54 for predicting no change"}}, "known_limit": "Against measurements of liquid metals on crystals with a gap, this method's works of separation did worse than predicting no change. They are those of ideal, clean faces, and can be many times the measured ones, above all on diamond, SiC and nitrides.", "warnings": ["Nothing tests how far the two crystals would react in time, or whether this interface could be grown. Other faces, endings or oxygen contents can give very different values."], "caution": "Some of these results are doubtful; see the notes after them.", "substrate": {"formula": "LiNbO2", "space_group": "P6_3/mmc", "lattice_lengths_A": [2.896, 2.896, 10.366], "face": "(0001)", "cells_in_the_ending": 2, "outer_planes_before_relaxing": "Li, O₂ at 1.3 Å, Nb₂ at 2.6 Å", "on_the_relaxed_bare_face": "each element's outermost atom lies at a depth of 0.0 Å for Li, 0.9 Å for O and 2.2 Å for Nb", "hse06_gap_eV": 2.36, "r2scan_rvv10_gap_without_spin_orbit_coupling_eV": 1.85, "spin_orbit_coupling_included": true, "bare_ionisation_energy_eV": 1.73, "bare_electron_affinity_eV": -0.63}, "film": {"formula": "Ti9Se2", "space_group": "Pbam", "lattice_lengths_A": [6.796, 15.381, 3.469], "face": "(010)", "cells_in_the_ending": 1, "outer_planes_before_relaxing": "TiSe, Ti at 1.1 Å, Ti at 2.0 Å, Ti at 2.4 Å", "on_the_relaxed_bare_face": "each element's outermost atom lies at a depth of 0.0 Å for Se and 0.3 Å for Ti", "note": "The lattice lengths are the unstrained crystal's, and the bare levels the strained film's.", "bare_work_function_eV": 4.04}, "fit": "3 cells of Ti₉Se₂(010) on 10 of LiNbO₂(0001), with [10-1] along [4-510], in 72.6 Å² and 226 atoms; the film is strained by +3.6% and −0.8% in the plane and −1.1% along its normal", "values": {"electron_barrier_eV": 2.17, "hole_barrier_eV": 0.19, "work_of_separation_J_per_m2": 0.71, "shortest_distance_across_A": 2.62, "interface_dipole_eV": 2.49}, "standard_errors": {"electron_barrier_eV": 0.2, "hole_barrier_eV": 0.2, "interface_dipole_eV": 0.2}, "definitions": {"electron_barrier_eV": "The substrate's conduction edge less the Fermi level.", "hole_barrier_eV": "The Fermi level less the substrate's valence edge.", "work_of_separation_J_per_m2": "The energy to part the interface into two relaxed slabs, with the film still strained.", "shortest_distance_across_A": "The shortest distance between an atom of the substrate and one of the film.", "interface_dipole_eV": "How far joining raises the film's levels against the substrate's, from where a common vacuum level puts them.", "standard_errors": "Rough allowances for tied endings, a field in a slab, charge in r²SCAN's bands or a semimetal's gap on the k-mesh. They aren't statistical, and leave out the method's own error."}, "search": ["the learned potential PET-MAD, with D3's dispersion, relaxed 32 placings, and has a work of separation of 1.01 J/m² for this one", "LiNbO₂(0001) is made neutral by a partly filled outer plane, and ends, before relaxing and in 2 cells of its face, in Li, O₂ at 1.3 Å, Nb₂ at 2.6 Å", "Ti₉Se₂ ends, before relaxing and in one cell of its face, in TiSe, Ti at 1.1 Å, Ti at 2.0 Å, Ti at 2.4 Å"], "other_endings": [], "bonding": "shortest distance across 2.62 Å (Se–Li, the film's atom first); contacts within 1.17 times their covalent radii and 0.7 Å of both atoms' shortest: Se–Li 5.5 per nm² at 2.62–2.87 Å, Ti–Li 6.9 per nm² at 2.98–3.36 Å", "structure": {"cell_A": [[-1.448, -7.524, 0.0], [8.688, -5.016, 0.0], [0.0, 0.0, 50.4]], "symbols": "Li O O Nb Nb O O Li Li O O Nb Nb O O Li Li O O Nb Nb O O Li Li O O Nb Nb O O Li Li O O Nb Nb O O Li Li O O Nb Nb O O Li Li O O Nb Nb O O Li Li O O Nb Nb O O Li Li O O Nb Nb O O Li Li O O Nb Nb O O Li Li O O Nb Nb O O Li Li O O Nb Nb O O Li Li O O Nb Nb O O Li Li O O Nb Nb O O Li Li O O Nb Nb O O Li Li O O Nb Nb O O Li Li O O Nb Nb O O Li Li O O Nb Nb O O Li Li O O Nb Nb O O Li Li O O Nb Nb O O Li Ti Se Ti Ti Ti Ti Ti Ti Ti Se Ti Ti Se Ti Ti Ti Ti Ti Ti Ti Se Ti Ti Se Ti Ti Ti Ti Ti Ti Ti Se Ti Ti Se Ti Ti Ti Ti Ti Ti Ti Se Ti Ti Se Ti Ti Ti Ti Ti Ti Ti Se Ti Ti Se Ti Ti Ti Ti Ti Ti Ti Se Ti", "substrate_atoms": 160, "positions_from_the_learned_potential_A": [[5.84, -10.01, 7.37], [4.37, -9.18, 8.2], [4.33, -4.19, 8.28], [2.89, -8.37, 9.53], [2.91, -3.34, 9.59], [4.33, -9.2, 10.87], [4.36, -4.17, 10.9], [5.79, -10.04, 12.14], [2.91, -10.03, 12.13], [2.9, -8.36, 13.4], [2.9, -3.34, 13.4], [4.34, -9.2, 14.73], [4.34, -4.18, 14.73], [2.9, -8.36, 16.05], [2.9, -3.34, 16.05], [5.79, -10.03, 17.32], [4.34, -2.51, 17.32], [4.34, -9.2, 18.59], [4.34, -4.18, 18.59], [2.9, -8.36, 19.91], [2.9, -3.34, 19.91], [4.34, -9.2, 21.23], [4.34, -4.18, 21.23], [5.78, -10.04, 22.53], [2.9, -10.03, 22.51], [2.91, -8.36, 23.76], [2.89, -3.35, 23.73], [4.35, -9.19, 25.13], [4.33, -4.19, 25.06], [2.85, -8.36, 26.38], [2.9, -3.33, 26.33], [4.21, -2.45, 27.46], [4.39, -7.5, 7.37], [2.93, -6.67, 8.2], [2.88, -1.68, 8.28], [1.44, -5.86, 9.53], [0.01, -8.36, 9.59], [2.88, -6.7, 10.87], [1.46, -9.19, 10.9], [4.34, -7.53, 12.14], [1.46, -7.52, 12.13], [1.45, -5.85, 13.4], [1.45, -0.84, 13.4], [2.9, -6.69, 14.73], [1.45, -9.2, 14.73], [1.45, -5.85, 16.05], [1.45, -0.84, 16.05], [4.34, -7.52, 17.32], [1.45, -7.52, 17.32], [2.9, -6.69, 18.59], [1.45, -9.2, 18.59], [1.45, -5.85, 19.91], [1.45, -0.84, 19.91], [2.9, -6.69, 21.23], [1.45, -9.2, 21.23], [4.34, -7.54, 22.51], [1.45, -7.52, 22.5], [1.45, -5.85, 23.75], [1.43, -0.84, 23.74], [2.9, -6.68, 25.08], [2.88, -1.67, 25.05], [1.43, -5.85, 26.36], [0.03, -8.34, 26.33], [1.44, -7.51, 27.42], [2.94, -4.99, 7.37], [1.48, -4.16, 8.2], [-0.02, -6.7, 8.28], [-0.01, -3.35, 9.53], [7.25, -10.86, 9.59], [1.44, -4.19, 10.87], [0.02, -6.68, 10.9], [2.9, -5.02, 12.14], [0.01, -5.01, 12.13], [0.0, -3.34, 13.4], [7.24, -10.87, 13.4], [1.45, -4.18, 14.73], [0.0, -6.69, 14.73], [0.0, -3.34, 16.05], [7.24, -10.87, 16.05], [2.9, -5.02, 17.32], [0.0, -5.02, 17.32], [1.45, -4.18, 18.59], [0.0, -6.69, 18.59], [0.0, -3.34, 19.91], [7.24, -10.87, 19.91], [1.45, -4.18, 21.23], [0.0, -6.69, 21.23], [2.9, -5.02, 22.51], [0.0, -5.01, 22.5], [0.0, -3.33, 23.75], [7.22, -10.88, 23.75], [1.45, -4.17, 25.07], [-0.01, -6.69, 25.05], [-0.03, -3.36, 26.36], [7.28, -10.84, 26.36], [0.04, -4.99, 27.4], [1.49, -2.49, 7.37], [0.03, -1.66, 8.2], [7.22, -9.21, 8.28], [7.23, -5.86, 9.53], [5.81, -8.36, 9.59], [-0.01, -1.68, 10.87], [7.26, -9.19, 10.9], [1.45, -2.51, 12.14], [7.25, -7.52, 12.13], [7.24, -5.85, 13.4], [5.79, -8.36, 13.4], [0.0, -1.67, 14.73], [7.24, -9.2, 14.73], [7.24, -5.85, 16.05], [5.79, -8.36, 16.05], [1.45, -2.51, 17.32], [7.24, -7.52, 17.32], [0.0, -1.67, 18.59], [7.24, -9.2, 18.59], [7.24, -5.85, 19.91], [5.79, -8.36, 19.91], [0.0, -1.67, 21.23], [7.24, -9.2, 21.23], [1.44, -2.51, 22.51], [7.25, -7.52, 22.51], [7.25, -5.84, 23.78], [5.77, -8.38, 23.74], [0.01, -1.66, 25.1], [7.23, -9.2, 25.06], [7.2, -5.89, 26.39], [5.82, -8.34, 26.35], [7.22, -7.6, 27.51], [-1.4, -7.5, 7.37], [5.82, -11.69, 8.2], [5.77, -6.7, 8.28], [5.78, -3.35, 9.53], [4.36, -5.85, 9.59], [7.23, -4.19, 10.87], [5.81, -6.68, 10.9], [0.0, -0.01, 12.14], [5.8, -5.01, 12.13], [5.79, -3.34, 13.4], [4.34, -5.85, 13.4], [5.79, -11.7, 14.73], [5.79, -6.69, 14.73], [5.79, -3.34, 16.05], [4.34, -5.85, 16.05], [0.0, 0.0, 17.32], [5.79, -5.02, 17.32], [5.79, -11.7, 18.59], [5.79, -6.69, 18.59], [5.79, -3.34, 19.91], [4.34, -5.85, 19.91], [5.79, -11.7, 21.23], [5.79, -6.69, 21.23], [8.67, -5.02, 22.52], [5.8, -5.01, 22.51], [4.36, -10.86, 23.79], [4.34, -5.86, 23.73], [5.8, -11.7, 25.13], [5.78, -6.7, 25.05], [5.74, -3.37, 26.43], [4.36, -5.85, 26.32], [5.76, -5.12, 27.45], [6.37, -6.73, 42.82], [3.28, -2.4, 43.03], [4.07, -5.04, 42.19], [3.71, -10.2, 41.26], [4.77, -7.55, 40.8], [5.93, -5.26, 40.22], [3.71, -3.9, 39.24], [6.71, -8.01, 38.87], [4.46, -6.46, 38.02], [5.18, -9.01, 37.1], [5.51, -3.86, 36.93], [6.48, -7.21, 35.69], [4.22, -5.67, 35.53], [3.49, -3.11, 34.6], [5.74, -4.68, 33.75], [4.65, -7.21, 33.42], [6.75, -8.66, 32.32], [3.81, -4.19, 31.84], [6.06, -6.07, 31.32], [4.85, -8.26, 30.14], [4.19, -5.63, 29.55], [5.48, -3.34, 29.92], [2.99, -7.57, 42.82], [-0.1, -3.23, 43.03], [0.69, -5.87, 42.19], [1.78, -3.51, 41.26], [1.4, -8.39, 40.8], [2.55, -6.1, 40.22], [0.33, -4.74, 39.24], [3.33, -8.85, 38.87], [1.08, -7.3, 38.02], [3.25, -2.33, 37.1], [2.13, -4.7, 36.93], [3.1, -8.05, 35.69], [0.84, -6.51, 35.53], [0.11, -3.95, 34.6], [2.36, -5.49, 33.76], [1.32, -8.08, 33.37], [3.62, -9.42, 32.4], [0.4, -5.0, 31.82], [2.74, -6.79, 31.36], [1.81, -9.17, 30.44], [0.82, -6.45, 29.6], [2.06, -4.06, 29.76], [1.06, -0.88, 42.82], [5.21, -9.09, 43.03], [6.0, -11.73, 42.19], [7.09, -9.36, 41.26], [8.15, -6.72, 40.8], [-0.83, -6.93, 40.22], [5.64, -10.59, 39.24], [1.4, -2.16, 38.87], [7.83, -5.63, 38.02], [-0.13, -3.16, 37.1], [7.44, -10.55, 36.93], [1.17, -1.36, 35.69], [7.59, -4.83, 35.53], [5.42, -9.8, 34.6], [-1.0, -6.36, 33.76], [8.02, -6.45, 33.33], [1.61, -2.73, 32.35], [5.79, -11.06, 31.88], [-0.6, -7.7, 31.34], [-0.35, -2.55, 30.47], [7.63, -4.97, 29.57], [7.16, -10.05, 29.85]], "relaxed_positions_A": [[5.84, -10.01, 7.37], [4.37, -9.18, 8.2], [4.33, -4.19, 8.28], [2.89, -8.37, 9.53], [2.91, -3.34, 9.59], [4.33, -9.2, 10.87], [4.36, -4.17, 10.9], [5.79, -10.04, 12.14], [2.91, -10.03, 12.13], [2.9, -8.36, 13.4], [2.9, -3.34, 13.4], [4.34, -9.2, 14.73], [4.34, -4.18, 14.73], [2.9, -8.36, 16.05], [2.9, -3.34, 16.05], [5.79, -10.03, 17.32], [4.34, -2.51, 17.32], [4.34, -9.2, 18.59], [4.34, -4.18, 18.59], [2.9, -8.36, 19.91], [2.9, -3.34, 19.91], [4.34, -9.2, 21.23], [4.34, -4.18, 21.23], [5.78, -10.04, 22.52], [2.91, -10.03, 22.51], [2.91, -8.36, 23.79], [2.9, -3.35, 23.76], [4.35, -9.19, 25.14], [4.34, -4.18, 25.08], [2.85, -8.37, 26.41], [2.91, -3.33, 26.35], [4.24, -2.48, 27.47], [4.39, -7.5, 7.37], [2.93, -6.67, 8.2], [2.88, -1.68, 8.28], [1.44, -5.86, 9.53], [0.01, -8.36, 9.59], [2.88, -6.7, 10.87], [1.46, -9.19, 10.9], [4.34, -7.53, 12.14], [1.46, -7.52, 12.13], [1.45, -5.85, 13.4], [1.45, -0.84, 13.4], [2.9, -6.69, 14.73], [1.45, -9.2, 14.73], [1.45, -5.85, 16.05], [1.45, -0.84, 16.05], [4.34, -7.52, 17.32], [1.45, -7.52, 17.32], [2.9, -6.69, 18.59], [1.45, -9.2, 18.59], [1.45, -5.85, 19.91], [1.45, -0.84, 19.91], [2.9, -6.69, 21.23], [1.45, -9.2, 21.23], [4.34, -7.53, 22.51], [1.45, -7.52, 22.5], [1.46, -5.85, 23.78], [1.44, -0.84, 23.77], [2.91, -6.68, 25.11], [2.89, -1.67, 25.07], [1.43, -5.87, 26.39], [0.04, -8.34, 26.35], [1.43, -7.54, 27.46], [2.94, -4.99, 7.37], [1.48, -4.16, 8.2], [-0.02, -6.7, 8.28], [-0.01, -3.35, 9.53], [7.25, -10.86, 9.59], [1.44, -4.19, 10.87], [0.02, -6.68, 10.9], [2.9, -5.02, 12.14], [0.01, -5.01, 12.13], [0.0, -3.34, 13.4], [7.24, -10.87, 13.4], [1.45, -4.18, 14.73], [0.0, -6.69, 14.73], [0.0, -3.34, 16.05], [7.24, -10.87, 16.05], [2.9, -5.02, 17.32], [0.0, -5.02, 17.32], [1.45, -4.18, 18.59], [0.0, -6.69, 18.59], [0.0, -3.34, 19.91], [7.24, -10.87, 19.91], [1.45, -4.18, 21.23], [0.0, -6.69, 21.23], [2.89, -5.02, 22.51], [0.01, -5.01, 22.5], [0.01, -3.34, 23.78], [7.23, -10.88, 23.78], [1.46, -4.17, 25.1], [-0.0, -6.69, 25.07], [-0.03, -3.36, 26.39], [7.29, -10.84, 26.37], [0.03, -5.0, 27.42], [1.49, -2.49, 7.37], [0.03, -1.66, 8.2], [7.22, -9.21, 8.28], [7.23, -5.86, 9.53], [5.81, -8.36, 9.59], [-0.01, -1.68, 10.87], [7.26, -9.19, 10.9], [1.45, -2.51, 12.14], [7.25, -7.52, 12.13], [7.24, -5.85, 13.4], [5.79, -8.36, 13.4], [0.0, -1.67, 14.73], [7.24, -9.2, 14.73], [7.24, -5.85, 16.05], [5.79, -8.36, 16.05], [1.45, -2.51, 17.32], [7.24, -7.52, 17.32], [0.0, -1.67, 18.59], [7.24, -9.2, 18.59], [7.24, -5.85, 19.91], [5.79, -8.36, 19.91], [0.0, -1.67, 21.23], [7.24, -9.2, 21.23], [1.44, -2.51, 22.51], [7.25, -7.52, 22.51], [7.25, -5.84, 23.8], [5.78, -8.37, 23.77], [0.01, -1.66, 25.12], [7.24, -9.2, 25.08], [7.2, -5.89, 26.42], [5.83, -8.34, 26.36], [7.24, -7.58, 27.5], [-1.4, -7.5, 7.37], [5.82, -11.69, 8.2], [5.77, -6.7, 8.28], [5.78, -3.35, 9.53], [4.36, -5.85, 9.59], [7.23, -4.19, 10.87], [5.81, -6.68, 10.9], [0.0, -0.01, 12.14], [5.8, -5.01, 12.13], [5.79, -3.34, 13.4], [4.34, -5.85, 13.4], [5.79, -11.7, 14.73], [5.79, -6.69, 14.73], [5.79, -3.34, 16.05], [4.34, -5.85, 16.05], [0.0, 0.0, 17.32], [5.79, -5.02, 17.32], [5.79, -11.7, 18.59], [5.79, -6.69, 18.59], [5.79, -3.34, 19.91], [4.34, -5.85, 19.91], [5.79, -11.7, 21.23], [5.79, -6.69, 21.23], [8.68, -5.02, 22.51], [5.8, -5.01, 22.51], [4.36, -10.86, 23.81], [4.34, -5.86, 23.77], [5.8, -11.7, 25.15], [5.79, -6.7, 25.07], [5.74, -3.37, 26.45], [4.38, -5.84, 26.34], [5.77, -5.09, 27.46], [6.38, -6.84, 42.99], [3.29, -2.5, 43.19], [4.07, -5.14, 42.35], [3.72, -10.3, 41.43], [4.78, -7.66, 40.97], [5.93, -5.36, 40.38], [3.71, -4.0, 39.41], [6.72, -8.12, 39.03], [4.46, -6.56, 38.18], [5.18, -9.12, 37.26], [5.51, -3.96, 37.09], [6.48, -7.32, 35.85], [4.22, -5.77, 35.69], [3.49, -3.21, 34.77], [5.74, -4.77, 33.89], [4.66, -7.32, 33.49], [6.81, -8.64, 32.52], [3.79, -4.25, 32.1], [6.09, -6.05, 31.46], [4.85, -8.27, 30.43], [4.17, -5.58, 29.67], [5.39, -3.27, 30.1], [3.0, -7.67, 42.99], [-0.09, -3.33, 43.19], [0.69, -5.98, 42.35], [1.79, -3.61, 41.43], [1.4, -8.49, 40.97], [2.55, -6.2, 40.38], [0.34, -4.84, 39.41], [3.34, -8.95, 39.03], [1.08, -7.4, 38.18], [3.25, -2.43, 37.26], [2.13, -4.8, 37.09], [3.1, -8.15, 35.85], [0.84, -6.61, 35.69], [0.12, -4.05, 34.77], [2.36, -5.58, 33.91], [1.29, -8.14, 33.43], [3.51, -9.48, 32.54], [0.39, -5.02, 32.07], [2.69, -6.79, 31.48], [1.71, -9.1, 30.59], [0.77, -6.34, 29.69], [2.01, -4.01, 29.94], [1.07, -0.98, 42.99], [5.22, -9.19, 43.19], [6.0, -11.83, 42.35], [7.1, -9.46, 41.43], [8.16, -6.82, 40.97], [-0.83, -7.04, 40.38], [5.65, -10.69, 39.41], [1.41, -2.26, 39.03], [7.84, -5.73, 38.18], [-0.12, -3.26, 37.26], [7.44, -10.65, 37.09], [1.17, -1.46, 35.85], [7.6, -4.94, 35.69], [5.42, -9.9, 34.77], [-1.01, -6.41, 33.9], [8.07, -6.48, 33.42], [1.59, -2.77, 32.48], [5.72, -10.95, 32.14], [-0.64, -7.67, 31.46], [-0.36, -2.48, 30.6], [7.56, -4.81, 29.68], [7.15, -9.95, 30.04]], "largest_force_eV_per_A": 0.072}, "notes_on_the_results": {"warnings": ["Alone, the slab of LiNbO₂ has states deep in its gap, as a face that isn't fully reconstructed does. Its bare levels, the dipole and the work may therefore be far from a real surface's, and so may the line-up where the crystals hardly bond.", "The Fermi level has reached r²SCAN's own valence band, whose carriers hold it back, so the barriers are less sure. The edges are read just behind the relaxed atoms."]}, "run_times": ["structure search with the learned potential PET-MAD and D3 (226 atoms): 372 s on 16 vCPUs (AMD EPYC).", "r²SCAN+rVV10 potentials and edges of a bulk crystal in our DFT code (8 atoms): 8 s on 16 vCPUs (AMD EPYC).", "HSE06 band edges of a bulk crystal in our DFT code (8 atoms): 5 s on 16 vCPUs (AMD EPYC).", "r²SCAN+rVV10 relaxation of a slab in our DFT code, 2 runs (66 to 226 atoms): 302 to 1,325 s each on 16 vCPUs (Intel Xeon).", "r²SCAN+rVV10 single point of a slab in our DFT code (226 atoms): 507 s on 60 vCPUs (Intel Xeon).", "r²SCAN+rVV10 relaxation of a slab in our DFT code (160 atoms): 194 s on 16 vCPUs (AMD EPYC).", "r²SCAN+rVV10 single point of a slab in our DFT code (160 atoms): 1,109 s on 16 vCPUs (Intel Xeon).", "r²SCAN+rVV10 single point of a slab in our DFT code (66 atoms): 196 s on 16 vCPUs (Intel Xeon)."]}